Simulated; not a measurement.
{"formula": "Pd6AlGe", "space_group": "P4/mmm", "property": "plasma frequency and Fermi velocity", "method": {"name": "r²SCAN", "program": "The DFT code and BoltzTraP2 26.3.1", "known_error": "In our tests on 28 metals, its plasma frequencies missed the measured ones by 13% in the median and were mostly too high, most of all in the magnets Fe and FeSn, at 1.7 and 2.6 times the measured."}, "notes": ["BoltzTraP2 interpolated the bands from 405 irreducible k-points. The sums over the Fermi surface are at 300 K, without spin–orbit coupling. The plasma frequency is Drude's, unscreened. All electrons are taken to have one mean free path λ, which isn't calculated. Correlations that make electrons heavier are left out."], "values": {"plasma_frequency_eV": 3.99, "rms_fermi_velocity_1e5_m_per_s": 3.63, "resistivity_times_mean_free_path_1e-16_ohm_m2": 12.8, "lowest_plasma_frequency_eV": 3.95, "highest_plasma_frequency_eV": 4.06, "resistivity_times_mean_free_path_along_best_axis_1e-16_ohm_m2": 12.0, "resistivity_times_mean_free_path_along_worst_axis_1e-16_ohm_m2": 13.2}, "structure": {"cell": {"a": 3.879, "c": 7.786}, "sites": [["Pd", "1a", 0, 0, 0], ["Pd", "1b", 0, 0, 0.5], ["Pd", "4i", 0, 0.5, 0.248], ["Al", "1c", 0.5, 0.5, 0], ["Ge", "1d", 0.5, 0.5, 0.5]], "relaxed_in": "r²SCAN", "starting_structure": "a guess, made by putting other elements into another crystal's structure, and relaxing or resizing it with learned potentials"}, "ground_state": {"method": "r²SCAN", "program": "dft", "energy_above_hull_meV_per_atom": 69, "magnetic_order": "none"}, "notes_on_the_results": {"notes": ["The plasma frequency is 3.95 eV in the ab plane and 4.06 along c, with a root mean square of 3.99. On their own k-mesh, these sums have 0.68 states per eV and atom at the Fermi level.", "The resistivity times λ is 13.2 × 10⁻¹⁶ Ω m² in the ab plane and 12.0 along c, with a harmonic mean of 12.8."]}, "run_times": {"this_property": ["r²SCAN single point with band energies, 2 runs (8 atoms, 384 k-points): 18 s (bands at 72 k-points) and 20 s (bands at 175 k-points) on 4 vCPUs (AMD EPYC).", "r²SCAN single point with band energies, 3 runs (8 atoms, 384 k-points): from 8 s (bands at 405 k-points) to 14 s (bands at 320 k-points) on 16 vCPUs, summing to 35 s.", "BoltzTraP2, band interpolation and Boltzmann transport, 3 runs (8 atoms, 8 bands): from 4 s (72 irreducible k-points) to 6 s (405 irreducible k-points) on 4 vCPUs (AMD EPYC), summing to 14 s.", "Together these used 13 vCPU-minutes."]}}